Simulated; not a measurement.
{"formula": "Au2B2SeS3", "space_group": "C2", "property": "surface energy and band edges", "of": {"face": "(1 1 1)", "terminations": ["SeS, with S at 0.26 Å beneath it as cut", "Au, with B at 0.10 Å beneath it as cut"]}, "method": {"name": "r²SCAN on a slab", "program": "dft"}, "notes": ["The cut breaks 4.4 Au–S (2.47 to 2.81 Å), 2.2 B–S (1.95 Å) and 2.2 B–Se (2.12 Å) bonds per nm², besides 2.2 Au–Au (2.96 Å) contacts, for the two new faces together.", "The slab's two sides differ, so its energy and stress are their means, and any pair of numbers is in the order of the terminations.", "The slab is bare and stoichiometric. A learned potential (PET-OMat) chose its cut.", "The values leave out spin–orbit coupling.", "The remaining notes are on the crystal's structure and ground state.", "The gap in r²SCAN is typically 20 to 30% too narrow, by our tests.", "With spin–orbit coupling a gap in r²SCAN is usually too narrow, so it needn't be nearer the real one than the gap without."], "caution": "Some of these results are doubtful; see the notes after them.", "values": {"mean_surface_energy_J_per_m2": null, "ionisation_energy_eV": null, "electron_affinity_eV": null}, "structure": {"cell": {"a": 10.581, "b": 5.369, "c": 5.576, "beta": 122.32}, "sites": [["Au", "4c", 0.1214, 0, 0.8038], ["B", "4c", 0.1324, 0.5211, 0.3888], ["Se", "2a", 0, 0.7155, 0], ["S", "2b", 0, 0.3689, 0.5], ["S", "4c", 0.2295, 0.2528, 0.3184]], "relaxed_in": "r²SCAN", "starting_structure": "a guess, made by putting other elements into a known structure and scaling its cell", "slab": {"atoms": 48, "thickness_A": 17.5, "surface_cell": {"a": 5.93, "b": 7.74, "gamma": 88.3}}}, "ground_state": {"method": "r²SCAN", "program": "dft", "energy_above_hull_meV_per_atom": 252, "magnetic_order": "none"}, "notes_on_the_results": {"notes": ["As cut, the slab has an electric field inside, from a polar cut or from charge that passes between its sides, and it wasn't relaxed. Another termination of this face needn't have one. Such a field tilts a slab's levels, and makes its energy depend on its thickness. So its figures are unreliable, and none is given as a value.", "The remaining notes are on the crystal's structure and ground state.", "The crystal's relaxation moved far from the starting structure.", "Started from a learned potential's guess instead, DFT relaxes the crystal into another form, with space group C2 and 16.65 Å³ per atom, which is 5 meV per atom lower, and which the energy above the hull doesn't count."], "on_the_method": {"known_error": "None applies, since it gives no value."}}, "run_times": {"this_property": ["The learned potential PET-OMat, first guess at the structure, which DFT may not use (8 atoms): 13 s on 4 vCPUs (AMD EPYC).", "The learned potential PET-OMat, screening and relaxations of candidate slabs, 5 runs (at most 128 atoms): from 91 s (1 face) to 4.8 min (14 faces) on 16 vCPUs, summing to 14 min.", "r²SCAN single point, 18 runs: from 27 s (16 atoms, 156 k-points) to 7.6 min (96 atoms, 30 k-points, cell with vacuum) on 16 vCPUs (Intel Xeon), summing to 40 min.", "r²SCAN single point, 7 runs: from 17 s (8 atoms, 112 k-points) to 49 s (24 atoms, 16 k-points, cell with vacuum) on 4 vCPUs (Intel Xeon), summing to 3.4 min.", "r²SCAN relaxation in a fixed cell, 5 runs (cell with vacuum): from 19 s (24 atoms, 9 k-points, 7 steps) to 6.2 min (96 atoms, 10 k-points, 12 steps) on 16 vCPUs (Intel Xeon), summing to 11 min.", "r²SCAN single point with band energies, 2 runs (cell with vacuum): 2.9 min (80 atoms, 8 k-points, bands at 22 k-points) and 5.0 min (96 atoms, 12 k-points, bands at 13 k-points) on 16 vCPUs (Intel Xeon).", "r²SCAN single point with band energies, 2 runs (8 atoms, bands at 1 k-point): 11 s (75 k-points) and 13 s (60 k-points) on 4 vCPUs (Intel Xeon).", "HSE06 single point with band energies (8 atoms, 75 k-points, bands at 4 k-points): 21 s on 16 vCPUs (Intel Xeon).", "Together these used 20 vCPU-hours.", "These runs were for 7 cuts of its faces together."]}}